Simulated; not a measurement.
{"material": "Pa-3 PdAs₂(111) on Pnma Sr₂Ge(001)", "family": "metals on semiconductors and insulators", "design": {"substrate": "Sr2Ge", "film": "PdAs2", "fit": 1}, "method": "One abrupt interface between two stoichiometric slabs in vacuum, at 0 K, with the film strained to the substrate. Indices are on the axes of each space group's standard setting. Each crystal was relaxed beforehand in r²SCAN+rVV10 in VASP. The learned potential PET-MAD ranked its faces and endings, and with D3 chose the arrangement, and but for magnetic metals and some other magnets set the film's thinning and inner displacements and each slab's far face, which DFT holds as they are. r²SCAN+rVV10 in our DFT code (PAW, 480 eV, dipole correction) relaxed up to 6 Å on each side of the interface, and the same atoms of each slab alone, for up to three pairs of endings. The values are those of the pair with the highest work of separation less the cost of its two cuts, which is the potential's less what the bare slabs gain in DFT. Band edges are those of the unstrained bulk crystals in HSE06, plus any spin–orbit shift from r²SCAN in VASP, lined up by the atoms' potentials in each slab's middle, and followed to the interface along any field there.", "check_against_measurements": {"summary": "The barriers were compared with published measurements on 249 pairs, whatever face was measured and with a pair's two barriers related by its measured gap, and were 0.45 eV off for electrons and 0.53 for holes (root mean square), with the largest misses on wide gaps. Their differences between two substrates under one metal beat predicting none, though for electrons only narrowly without the gaps of over 5 eV, but those between two metals on one substrate didn't: they were 0.44 eV off against 0.38, though 70% of those measured at 0.2 eV or more had the right sign. The works were compared with those of 62 pairs, mostly from liquid drops on ceramics or glass and then raised by 28% (the median by which the solid metals' calculated surface energies exceed their liquids' measured surface tensions), and were 0.76 J/m² too high on average, most of all on nitrides, SiC and diamond, and their differences were worse than predicting none (1.04 against 0.54 J/m²). The dipole is unchecked. Where two metals' barriers were calculated to differ by 0.65 eV or more, the measured difference was typically a third of that, so a ranking of metals is the calculation's, and may not hold in real contacts. The 25 electron barriers that were calculated at 0.6 eV or less, with 1.5 eV or more for holes, were 0.5 eV too low on average. About a fifth of the library was added after this comparison: most of its magnets, ordered alloys and semimetals, every crystal of over 24 atoms, and those with Pr, Nd or a noble gas. Eleven electron barriers with those metals, seven of them Cr's, were then 0.77 eV off, or 0.43 without Cr on BN, which was 2.2 eV too low. Three more were stopped unfinished.", "properties": {"electron barrier": {"bar": "missed, with an error in a change of substrate of 0.63 eV, against a bar of 0.40 and 1.31 for predicting no change", "least_change_taken_as_resolved": "0.65 eV"}, "hole barrier": {"bar": "missed, with an error in a change of substrate of 0.80 eV, against a bar of 0.40 and 1.71 for predicting no change", "least_change_taken_as_resolved": "0.8 eV"}}, "failed": {"a barrier's change between two metals on one substrate": "an error of 0.44 eV, against a bar of 0.40 and 0.38 for predicting no change", "work of separation": "an error in a change of 1.04 J/m², against a bar of 0.45 and 0.54 for predicting no change"}}, "known_limit": "Against measurements of liquid metals on crystals with a gap, this method's works of separation did worse than predicting no change. They are those of ideal, clean faces, and can be many times the measured ones, above all on diamond, SiC and nitrides.", "warnings": ["Nothing tests how far the two crystals would react in time, or whether this interface could be grown. Other faces, endings or oxygen contents can give very different values."], "caution": "Some of these results are doubtful; see the notes after them.", "substrate": {"formula": "Sr2Ge", "space_group": "Pnma", "lattice_lengths_A": [8.11, 5.14, 9.569], "face": "(001)", "cells_in_the_ending": 1, "outer_planes_before_relaxing": "Sr, SrGe at 0.8 Å, SrGe at 2.5 Å", "on_the_relaxed_bare_face": "each element's outermost atom lies at a depth of 0.0 Å for Sr and 0.8 Å for Ge", "hse06_gap_eV": 0.78, "r2scan_rvv10_gap_without_spin_orbit_coupling_eV": 0.64, "spin_orbit_coupling_included": true, "bare_ionisation_energy_eV": 2.68, "bare_electron_affinity_eV": 1.9}, "film": {"formula": "PdAs2", "space_group": "Pa-3", "lattice_lengths_A": [6.01, 6.01, 6.01], "face": "(111)", "cells_in_the_ending": 1, "outer_planes_before_relaxing": "As, Pd₄ at 0.5 Å, As at 1.0 Å, As₃ at 1.9 Å", "on_the_relaxed_bare_face": "each element's outermost atom lies at a depth of 0.0 Å for As and 0.6 Å for Pd", "note": "The lattice lengths are the unstrained crystal's, and the bare levels the strained film's.", "bare_work_function_eV": 4.55}, "fit": "2 cells of PdAs₂(111) on 3 of Sr₂Ge(001), with [10-1] along [100], in 125.1 Å² and 186 atoms; the film is strained by +4.8% and −4.6% in the plane and +0.5% along its normal", "values": {"electron_barrier_eV": 0.52, "hole_barrier_eV": 0.26, "work_of_separation_J_per_m2": 1.91, "shortest_distance_across_A": 2.43, "interface_dipole_eV": 2.13}, "standard_errors": {}, "definitions": {"electron_barrier_eV": "The substrate's conduction edge less the Fermi level.", "hole_barrier_eV": "The Fermi level less the substrate's valence edge.", "work_of_separation_J_per_m2": "The energy to part the interface into two relaxed slabs, with the film still strained.", "shortest_distance_across_A": "The shortest distance between an atom of the substrate and one of the film.", "interface_dipole_eV": "How far joining raises the film's levels against the substrate's, from where a common vacuum level puts them."}, "search": ["the learned potential PET-MAD, with D3's dispersion, relaxed 48 placings of 3 pairs of endings, and has a work of separation of 2.02 J/m² for this one", "Sr₂Ge ends, before relaxing and in one cell of its face, in Sr, SrGe at 0.8 Å, SrGe at 2.5 Å", "PdAs₂ ends, before relaxing and in one cell of its face, in As, Pd₄ at 0.5 Å, As at 1.0 Å, As₃ at 1.9 Å"], "other_endings": ["in the same DFT with PdAs₂ ending in As₃, As at 0.8 Å, Pd₄ at 1.3 Å, As at 1.9 Å, which ranks 0.24 J/m² behind: electron barrier 0.64 eV, hole barrier 0.15 eV, dipole +2.41 eV and work of separation 1.67 J/m², with a bare work function of 4.95 eV for PdAs₂ and As–Ge nearest across (its joined cell's furthest atom, of Sr, moved 1.88 Å; less sure, for charge in r²SCAN's own bands, a rearranged joined cell, a rearranged bare slab and the start of a reaction or of mixing)", "in the same DFT with PdAs₂ ending in As₃, As₃ at 0.8 Å, As at 1.6 Å, Pd₄ at 2.1 Å, which ranks 0.29 J/m² behind: electron barrier 0.64 eV, hole barrier 0.15 eV, dipole +2.18 eV and work of separation 1.62 J/m², with a bare work function of 4.71 eV for PdAs₂ and As–Ge nearest across (its joined cell's furthest atom, of As, moved 1.25 Å; less sure, for charge in r²SCAN's own bands, a rearranged joined cell and a rearranged bare slab)"], "bonding": "shortest distance across 2.43 Å (Pd–Ge, the film's atom first); contacts within 1.17 times their covalent radii and 0.7 Å of both atoms' shortest: Pd–Ge 4.0 per nm² at 2.43–2.70 Å, As–Ge 0.8 per nm² at 2.48 Å, Pd–Sr 7.2 per nm² at 2.84–3.42 Å, As–Sr 16.8 per nm² at 2.92–3.52 Å", "structure": {"cell_A": [[0.0, 8.11, 0.0], [-15.421, 0.0, 0.0], [0.0, 0.0, 50.4]], "symbols": "Sr Ge Sr Sr Ge Sr Sr Ge Sr Sr Ge Sr Sr Ge Sr Sr Ge Sr Sr Ge Sr Sr Ge Sr Sr Ge Sr Sr Ge Sr Sr Ge Sr Sr Ge Sr Sr Ge Sr Sr Ge Sr Sr Ge Sr Sr Ge Sr Sr Ge Sr Sr Ge Sr Sr Ge Sr Sr Ge Sr Sr Ge Sr Sr Ge Sr Sr Ge Sr Sr Ge Sr Sr Ge Sr Sr Ge Sr Sr Ge Sr Sr Ge Sr Sr Ge Sr Sr Ge Sr As As As As As As As Pd Pd Pd Pd As As As As As As As As Pd Pd Pd Pd As As As As As As As As Pd Pd Pd Pd As As As As As As As As Pd Pd Pd Pd As As As As As As As As Pd Pd Pd Pd As As As As As As As As Pd Pd Pd Pd As As As As As As As As Pd Pd Pd Pd As As As As As As As As Pd Pd Pd Pd As", "substrate_atoms": 90, "positions_from_the_learned_potential_A": [[-6.42, 3.68, 6.93], [-9.0, 2.04, 7.73], [-9.0, 7.03, 7.57], [-6.43, 1.11, 9.33], [-6.43, 6.03, 9.37], [-9.0, 3.96, 10.18], [-9.0, 7.96, 11.62], [-6.43, 2.06, 12.32], [-6.43, 5.29, 12.54], [-9.0, 2.82, 14.05], [-9.0, 6.05, 14.27], [-6.43, 0.15, 14.97], [-6.43, 4.21, 16.4], [-9.0, 2.0, 17.11], [-9.0, 6.88, 17.33], [-6.43, 1.23, 18.83], [-6.43, 6.11, 19.06], [-9.0, 3.9, 19.76], [-9.0, 7.96, 21.19], [-6.43, 2.06, 21.89], [-6.43, 5.29, 22.11], [-9.0, 2.82, 23.62], [-9.0, 6.05, 23.84], [-6.32, 0.02, 24.56], [-6.36, 4.11, 25.84], [-9.08, 2.04, 26.85], [-9.04, 7.01, 26.99], [-6.24, 0.94, 28.23], [-6.38, 5.95, 28.11], [-8.79, 4.29, 29.32], [-1.28, 3.68, 6.93], [-3.86, 2.04, 7.73], [-3.86, 7.03, 7.57], [-1.29, 1.11, 9.33], [-1.29, 6.03, 9.37], [-3.86, 3.96, 10.18], [-3.86, 7.96, 11.62], [-1.29, 2.06, 12.32], [-1.29, 5.29, 12.54], [-3.86, 2.82, 14.05], [-3.86, 6.05, 14.27], [-1.29, 0.15, 14.97], [-1.29, 4.21, 16.4], [-3.86, 2.0, 17.11], [-3.86, 6.88, 17.33], [-1.29, 1.23, 18.83], [-1.29, 6.11, 19.06], [-3.86, 3.9, 19.76], [-3.86, 7.96, 21.19], [-1.29, 2.06, 21.89], [-1.29, 5.29, 22.11], [-3.86, 2.82, 23.62], [-3.86, 6.05, 23.84], [-1.3, 0.23, 24.57], [-1.29, 4.03, 25.88], [-3.8, 1.93, 26.55], [-3.68, 6.82, 27.0], [-1.59, 1.72, 28.82], [-1.56, 5.31, 28.77], [-4.46, 3.93, 29.56], [-11.56, 3.68, 6.93], [-14.14, 2.04, 7.73], [-14.14, 7.03, 7.57], [-11.57, 1.11, 9.33], [-11.57, 6.03, 9.37], [-14.14, 3.96, 10.18], [-14.14, 7.96, 11.62], [-11.57, 2.06, 12.32], [-11.57, 5.29, 12.54], [-14.14, 2.82, 14.05], [-14.14, 6.05, 14.27], [-11.57, 0.15, 14.97], [-11.57, 4.21, 16.4], [-14.14, 2.0, 17.11], [-14.14, 6.88, 17.33], [-11.57, 1.23, 18.83], [-11.57, 6.11, 19.06], [-14.14, 3.9, 19.76], [-14.14, 7.96, 21.19], [-11.57, 2.06, 21.89], [-11.57, 5.29, 22.11], [-14.14, 2.82, 23.62], [-14.14, 6.05, 23.84], [-11.61, 0.1, 24.61], [-11.64, 4.08, 26.05], [-14.25, 2.07, 26.64], [-14.22, 6.88, 26.91], [-11.96, 1.19, 28.73], [-11.55, 6.09, 28.41], [-14.2, 3.93, 29.79], [-12.14, 7.33, 43.47], [-6.61, 7.46, 43.0], [-9.01, 3.95, 43.44], [-12.31, 1.98, 42.54], [-8.68, 6.18, 42.46], [-6.76, 3.31, 42.47], [-12.0, 5.39, 41.93], [-14.33, 1.34, 41.12], [-14.42, 5.26, 41.17], [-10.45, 3.36, 41.36], [-10.6, 7.35, 41.21], [-9.2, 1.28, 40.71], [-8.62, 4.43, 39.88], [-12.46, 0.24, 39.87], [-14.18, 3.34, 39.72], [-9.83, 6.35, 39.03], [-13.67, 6.42, 39.03], [-11.81, 3.36, 39.16], [-9.24, 1.33, 38.24], [-11.75, 5.38, 37.71], [-11.75, 1.32, 37.71], [-7.9, 7.4, 37.71], [-7.9, 3.35, 37.71], [-14.26, 1.32, 37.18], [-13.72, 4.42, 36.39], [-9.87, 4.3, 36.41], [-11.64, 7.41, 36.32], [-7.17, 2.3, 35.51], [-11.04, 2.37, 35.52], [-9.3, 7.42, 35.62], [-14.35, 1.24, 34.76], [-9.14, 1.34, 34.21], [-9.13, 5.38, 34.24], [-12.96, 7.28, 34.25], [-13.0, 3.3, 34.26], [-11.58, 5.3, 33.64], [-11.02, 0.28, 32.7], [-7.26, 0.26, 32.96], [-8.91, 3.38, 32.79], [-12.65, 2.01, 32.09], [-8.47, 6.48, 32.06], [-6.59, 3.63, 31.95], [-11.49, 5.12, 31.13], [-14.51, 0.91, 30.94], [-13.25, 6.68, 30.16], [-10.57, 2.78, 31.06], [-10.27, 7.15, 30.49], [-8.99, 1.19, 29.66], [-4.43, 3.28, 43.47], [-14.32, 3.41, 43.0], [-1.3, 8.01, 43.44], [-4.6, 6.04, 42.54], [-0.97, 2.12, 42.46], [-14.47, 7.36, 42.47], [-4.29, 1.33, 41.93], [-6.62, 5.4, 41.12], [-6.71, 1.2, 41.17], [-2.74, 7.41, 41.36], [-2.89, 3.29, 41.21], [-1.49, 5.33, 40.71], [-0.91, 0.37, 39.88], [-4.74, 4.29, 39.87], [-6.47, 7.39, 39.72], [-2.12, 2.29, 39.03], [-5.96, 2.37, 39.03], [-4.1, 7.41, 39.16], [-1.53, 5.38, 38.24], [-4.04, 1.32, 37.71], [-4.04, 5.38, 37.71], [-0.18, 3.35, 37.71], [-0.19, 7.41, 37.71], [-6.55, 5.37, 37.18], [-6.0, 0.37, 36.39], [-2.16, 0.24, 36.41], [-3.93, 3.35, 36.32], [-14.92, 6.34, 35.58], [-3.36, 6.46, 35.54], [-1.59, 3.29, 35.64], [-6.63, 5.41, 34.75], [-1.48, 5.35, 34.31], [-1.43, 1.29, 34.18], [-5.26, 3.39, 34.15], [-5.27, 7.44, 34.24], [-3.88, 1.34, 33.48], [-3.39, 4.5, 32.91], [-14.97, 4.29, 33.1], [-1.29, 7.31, 32.8], [-4.53, 6.49, 31.99], [-0.73, 2.4, 31.97], [-14.34, 6.7, 32.31], [-3.98, 1.04, 30.99], [-6.52, 5.91, 30.68], [-6.47, 1.4, 30.94], [-2.49, 7.03, 30.65], [-1.9, 4.27, 30.97], [-0.22, 7.27, 29.45]], "relaxed_positions_A": [[-6.42, 3.68, 6.93], [-9.0, 2.04, 7.73], [-9.0, 7.03, 7.57], [-6.43, 1.11, 9.33], [-6.43, 6.03, 9.37], [-9.0, 3.96, 10.18], [-9.0, 7.96, 11.62], [-6.43, 2.06, 12.32], [-6.43, 5.29, 12.54], [-9.0, 2.82, 14.05], [-9.0, 6.05, 14.27], [-6.43, 0.15, 14.97], [-6.43, 4.21, 16.4], [-9.0, 2.0, 17.11], [-9.0, 6.88, 17.33], [-6.43, 1.23, 18.83], [-6.43, 6.11, 19.06], [-9.0, 3.9, 19.76], [-9.0, 7.96, 21.19], [-6.43, 2.06, 21.89], [-6.43, 5.29, 22.11], [-9.0, 2.82, 23.62], [-9.0, 6.05, 23.84], [-6.32, -0.01, 24.56], [-6.37, 4.14, 25.79], [-9.09, 2.06, 26.89], [-9.09, 7.03, 26.99], [-6.25, 1.04, 28.14], [-6.4, 6.02, 28.02], [-8.66, 4.33, 29.47], [-1.28, 3.68, 6.93], [-3.86, 2.04, 7.73], [-3.86, 7.03, 7.57], [-1.29, 1.11, 9.33], [-1.29, 6.03, 9.37], [-3.86, 3.96, 10.18], [-3.86, 7.96, 11.62], [-1.29, 2.06, 12.32], [-1.29, 5.29, 12.54], [-3.86, 2.82, 14.05], [-3.86, 6.05, 14.27], [-1.29, 0.15, 14.97], [-1.29, 4.21, 16.4], [-3.86, 2.0, 17.11], [-3.86, 6.88, 17.33], [-1.29, 1.23, 18.83], [-1.29, 6.11, 19.06], [-3.86, 3.9, 19.76], [-3.86, 7.96, 21.19], [-1.29, 2.06, 21.89], [-1.29, 5.29, 22.11], [-3.86, 2.82, 23.62], [-3.86, 6.05, 23.84], [-1.33, 0.23, 24.54], [-1.3, 4.07, 25.87], [-3.78, 1.96, 26.53], [-3.64, 6.88, 27.07], [-1.6, 1.79, 28.81], [-1.54, 5.32, 28.81], [-4.54, 4.04, 29.71], [-11.56, 3.68, 6.93], [-14.14, 2.04, 7.73], [-14.14, 7.03, 7.57], [-11.57, 1.11, 9.33], [-11.57, 6.03, 9.37], [-14.14, 3.96, 10.18], [-14.14, 7.96, 11.62], [-11.57, 2.06, 12.32], [-11.57, 5.29, 12.54], [-14.14, 2.82, 14.05], [-14.14, 6.05, 14.27], [-11.57, 0.15, 14.97], [-11.57, 4.21, 16.4], [-14.14, 2.0, 17.11], [-14.14, 6.88, 17.33], [-11.57, 1.23, 18.83], [-11.57, 6.11, 19.06], [-14.14, 3.9, 19.76], [-14.14, 7.96, 21.19], [-11.57, 2.06, 21.89], [-11.57, 5.29, 22.11], [-14.14, 2.82, 23.62], [-14.14, 6.05, 23.84], [-11.59, 0.11, 24.56], [-11.62, 4.09, 26.08], [-14.27, 2.13, 26.7], [-14.19, 6.91, 26.87], [-11.99, 1.17, 28.77], [-11.57, 6.09, 28.47], [-14.17, 3.91, 29.85], [-12.16, 7.33, 43.5], [-6.63, 7.46, 43.03], [-9.03, 3.95, 43.48], [-12.33, 1.98, 42.57], [-8.7, 6.18, 42.49], [-6.78, 3.31, 42.5], [-12.02, 5.38, 41.96], [-14.35, 1.34, 41.15], [-14.44, 5.26, 41.2], [-10.47, 3.35, 41.39], [-10.62, 7.35, 41.25], [-9.22, 1.27, 40.75], [-8.64, 4.42, 39.91], [-12.48, 0.24, 39.9], [-14.2, 3.33, 39.75], [-9.85, 6.34, 39.07], [-13.7, 6.42, 39.06], [-11.83, 3.36, 39.2], [-9.26, 1.33, 38.27], [-11.77, 5.38, 37.74], [-11.77, 1.32, 37.75], [-7.92, 7.4, 37.74], [-7.92, 3.35, 37.74], [-14.28, 1.31, 37.21], [-13.74, 4.42, 36.43], [-9.89, 4.3, 36.44], [-11.66, 7.41, 36.35], [-7.19, 2.29, 35.57], [-11.07, 2.37, 35.56], [-9.32, 7.4, 35.66], [-14.36, 1.24, 34.78], [-9.17, 1.33, 34.27], [-9.09, 5.36, 34.26], [-12.97, 7.26, 34.29], [-13.01, 3.29, 34.26], [-11.55, 5.31, 33.66], [-11.04, 0.26, 32.73], [-7.31, 0.24, 33.05], [-8.9, 3.35, 32.82], [-12.64, 1.97, 32.07], [-8.32, 6.47, 31.93], [-6.58, 3.28, 32.06], [-11.47, 5.17, 31.18], [-14.55, 0.88, 31.0], [-13.28, 6.67, 30.2], [-10.58, 2.83, 31.09], [-10.26, 7.18, 30.5], [-9.01, 1.22, 29.64], [-4.45, 3.27, 43.5], [-14.34, 3.41, 43.03], [-1.32, 8.01, 43.48], [-4.62, 6.03, 42.57], [-0.99, 2.12, 42.49], [-14.49, 7.36, 42.5], [-4.31, 1.33, 41.96], [-6.64, 5.4, 41.15], [-6.73, 1.2, 41.2], [-2.76, 7.41, 41.39], [-2.91, 3.29, 41.25], [-1.51, 5.33, 40.75], [-0.93, 0.37, 39.91], [-4.76, 4.29, 39.9], [-6.49, 7.39, 39.75], [-2.14, 2.29, 39.07], [-5.98, 2.37, 39.06], [-4.12, 7.41, 39.2], [-1.55, 5.38, 38.27], [-4.06, 1.32, 37.74], [-4.06, 5.37, 37.75], [-0.21, 3.35, 37.74], [-0.21, 7.4, 37.74], [-6.57, 5.37, 37.21], [-6.02, 0.36, 36.43], [-2.18, 0.24, 36.44], [-3.95, 3.35, 36.35], [-14.94, 6.33, 35.63], [-3.37, 6.46, 35.59], [-1.62, 3.29, 35.68], [-6.62, 5.38, 34.77], [-1.5, 5.36, 34.37], [-1.43, 1.29, 34.21], [-5.27, 3.34, 34.2], [-5.27, 7.44, 34.27], [-3.87, 1.32, 33.49], [-3.38, 4.5, 32.95], [-15.01, 4.28, 33.13], [-1.28, 7.3, 32.83], [-4.55, 6.49, 32.07], [-0.78, 2.39, 31.97], [-14.35, 6.63, 32.37], [-3.94, 1.05, 30.97], [-6.35, 6.53, 30.41], [-6.45, 1.14, 30.97], [-2.51, 7.01, 30.67], [-1.89, 4.31, 30.99], [-0.22, 7.34, 29.38]], "largest_force_eV_per_A": 0.043}, "notes_on_the_results": {"warnings": ["The joined cell has rearranged, moving an atom of As in PdAs₂ by 2.5 Å, and another search could end elsewhere."]}, "run_times": ["structure search with the learned potential PET-MAD and D3 (186 atoms): 542 s on 16 vCPUs (AMD EPYC).", "r²SCAN+rVV10 potentials and edges of a bulk crystal in our DFT code (12 atoms): 7 s on 16 vCPUs (AMD EPYC).", "HSE06 band edges of a bulk crystal in our DFT code (12 atoms): 15 s on 16 vCPUs (Intel Xeon).", "r²SCAN+rVV10 relaxation of a slab in our DFT code, 7 runs (90 to 186 atoms): 88 to 1,775 s each on 16 vCPUs (AMD EPYC, Intel Xeon).", "r²SCAN+rVV10 single point of a slab in our DFT code, 7 runs (90 to 186 atoms): 65 to 954 s each on 16 vCPUs (AMD EPYC, Intel Xeon)."]}